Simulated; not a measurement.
{"step": "HCHO* → HCO* + H*", "face": "Ni₂Al₃(10-11)", "method": "r²SCAN+rVV10 single points in two plane-wave PAW programs, our DFT code and VASP 6.6.1 (at 600 eV, mostly on its GW or hard potentials, with real-space projectors and from a rough start in RPBE), on a saddle and the minima on its two sides, as rev-vdW-DF2 made them from a learned potential's path. They share the slab of 90 atoms, the k-mesh and the smearing. Both values are without spin, so that they can be compared. rev-vdW-DF2 found no moment at the saddle, though r²SCAN may have a lower, magnetic state. The minima needn't be the lowest states of the reactants and products, and a star marks what is adsorbed. This tests the programs, and says nothing of the functional's own error.", "bonded": {"before": "C to 1 Al; O to 1 Al", "top": "C to 1 Al; H to 1 Al; O to 1 Al", "after": "C to 1 Al; H to 1 Al; O to 1 Al"}, "top_above_the_minimum_before_it_eV": {"our DFT code": 0.753, "VASP": 0.748, "difference": "0.005 eV, 0.7% of their mean size"}, "top_above_the_minimum_after_it_eV": {"our DFT code": 0.073, "VASP": 0.075, "difference": "0.002 eV, of values near zero"}, "run_times": ["r²SCAN+rVV10 single point on a slab in our DFT code, with a search for lower electronic states, 3 runs (94 atoms): 143 to 314 s each on 16 vCPUs (AMD EPYC, Intel Xeon)."]}